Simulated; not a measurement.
{"series": "The slip by 1/2[1 -1 0] on (1 1 1), in the shuffle set in zinc-blende InAs, by free carriers", "what_changes": "the free carriers", "about": "These values are gathered from the members' own records, and the series may have further members that aren't given here. A pair of members is compared in the methods that have both. The methods disagree on it if two put it in opposite orders, each by more than any stated margin, and it's otherwise too close to tell if one is within that margin. Signs are counted likewise. A percentage is null where the mean size is within the margin. Agreement between methods doesn't show that they're right.", "quantities": [{"quantity": "the highest energy on the straight path, in mJ/m²", "methods_and_checks": [{"for": ["10×10²⁰ free electrons per cm³", "2×10²⁰ free electrons per cm³", "2×10²⁰ free holes per cm³", "10×10²⁰ free holes per cm³"], "about": "r²SCAN relaxed a member in the DFT code, with plane waves and PAW, and any other functional is a single point on that structure, scaled to its own volume but for HSE06 and TASK. The carriers have a uniform background of opposite charge in place of dopants, in the neutral crystal's lattice. The smearing weakens their binding, and a deep level can draw only on the carriers of this short cell. The energy of slip hasn't been checked against measurements. The effect of strain or of carriers hasn't been checked against measurements."}, {"for": ["none"], "about": "r²SCAN relaxed a member in the DFT code, with plane waves and PAW, and any other functional is a single point on that structure, scaled to its own volume but for HSE06 and TASK. The energy of slip hasn't been checked against measurements."}], "members": [{"member": "10×10²⁰ free electrons per cm³", "note": "In HSE06 the DFT code warned of gap_may_close. That is a numerical caution on a cell with little or no gap, and not a finding.", "r2SCAN": 686.0, "HSE06": 713.0, "PBEsol": 585.0, "LDA": 604.0}, {"member": "2×10²⁰ free electrons per cm³", "note": "In HSE06 the DFT code warned of gap_may_close. That is a numerical caution on a cell with little or no gap, and not a finding.", "r2SCAN": 847.0, "HSE06": 883.0, "PBEsol": 722.0, "LDA": 752.0}, {"member": "none", "note": "In HSE06 the DFT code warned of gap_may_close. That is a numerical caution on a cell with little or no gap, and not a finding.", "r2SCAN": 869.0, "HSE06": 907.0, "PBEsol": 744.0, "LDA": 777.0}, {"member": "2×10²⁰ free holes per cm³", "note": "In HSE06 the DFT code warned of gap_may_close. That is a numerical caution on a cell with little or no gap, and not a finding.", "r2SCAN": 866.0, "HSE06": 901.0, "PBEsol": 744.0, "LDA": 778.0}, {"member": "10×10²⁰ free holes per cm³", "note": "In HSE06 the DFT code warned of gap_may_close. That is a numerical caution on a cell with little or no gap, and not a finding.", "r2SCAN": 830.0, "HSE06": 860.0, "PBEsol": 713.0, "LDA": 747.0}], "agreement": {"margin": 5.0, "all methods": {"on_each_member's_sign": {"agree": 5, "disagree": 0}, "on_each_pair's_order": {"agree": 8, "disagree": 0, "too_close_to_tell": 2}}, "HSE06 against r2SCAN": {"on_each_member's_sign": {"agree": 5, "disagree": 0}, "on_each_pair's_order": {"agree": 9, "disagree": 0, "too_close_to_tell": 1}, "mean_difference": 33.2, "mean_absolute_difference_as_percent_of_the_mean_size": 4.1, "mean_absolute_difference_in_changes_between_members_as_percent_of_their_mean_size": 7.0}, "PBEsol against r2SCAN": {"on_each_member's_sign": {"agree": 5, "disagree": 0}, "on_each_pair's_order": {"agree": 9, "disagree": 0, "too_close_to_tell": 1}, "mean_difference": -118.0, "mean_absolute_difference_as_percent_of_the_mean_size": 14.4, "mean_absolute_difference_in_changes_between_members_as_percent_of_their_mean_size": 13.9}, "LDA against r2SCAN": {"on_each_member's_sign": {"agree": 5, "disagree": 0}, "on_each_pair's_order": {"agree": 8, "disagree": 0, "too_close_to_tell": 2}, "mean_difference": -88.0, "mean_absolute_difference_as_percent_of_the_mean_size": 10.7, "mean_absolute_difference_in_changes_between_members_as_percent_of_their_mean_size": 8.7}}}, {"quantity": "the highest energy on the path that relaxes sideways, in mJ/m²", "methods_and_checks": [{"for": ["10×10²⁰ free electrons per cm³", "2×10²⁰ free electrons per cm³", "2×10²⁰ free holes per cm³", "10×10²⁰ free holes per cm³"], "about": "r²SCAN relaxed a member in the DFT code, with plane waves and PAW, and any other functional is a single point on that structure, scaled to its own volume but for HSE06 and TASK. The carriers have a uniform background of opposite charge in place of dopants, in the neutral crystal's lattice. The smearing weakens their binding, and a deep level can draw only on the carriers of this short cell. The energy of slip hasn't been checked against measurements. The effect of strain or of carriers hasn't been checked against measurements."}, {"for": ["none"], "about": "r²SCAN relaxed a member in the DFT code, with plane waves and PAW, and any other functional is a single point on that structure, scaled to its own volume but for HSE06 and TASK. The energy of slip hasn't been checked against measurements."}], "members": [{"member": "10×10²⁰ free electrons per cm³", "note": "In HSE06 the DFT code warned of gap_may_close. That is a numerical caution on a cell with little or no gap, and not a finding.", "r2SCAN": 559.0, "HSE06": 593.0, "PBEsol": 460.0, "LDA": 472.0}, {"member": "2×10²⁰ free electrons per cm³", "note": "In HSE06 the DFT code warned of gap_may_close. That is a numerical caution on a cell with little or no gap, and not a finding.", "r2SCAN": 748.0, "HSE06": 792.0, "PBEsol": 629.0, "LDA": 652.0}, {"member": "none", "note": "In HSE06 the DFT code warned of gap_may_close. That is a numerical caution on a cell with little or no gap, and not a finding.", "r2SCAN": 778.0, "HSE06": 822.0, "PBEsol": 660.0, "LDA": 687.0}, {"member": "2×10²⁰ free holes per cm³", "note": "In HSE06 the DFT code warned of gap_may_close. That is a numerical caution on a cell with little or no gap, and not a finding.", "r2SCAN": 775.0, "HSE06": 817.0, "PBEsol": 660.0, "LDA": 688.0}, {"member": "10×10²⁰ free holes per cm³", "note": "In HSE06 the DFT code warned of gap_may_close. That is a numerical caution on a cell with little or no gap, and not a finding.", "r2SCAN": 750.0, "HSE06": 786.0, "PBEsol": 637.0, "LDA": 666.0}], "agreement": {"margin": 5.0, "all methods": {"on_each_member's_sign": {"agree": 5, "disagree": 0}, "on_each_pair's_order": {"agree": 8, "disagree": 1, "too_close_to_tell": 1}}, "HSE06 against r2SCAN": {"on_each_member's_sign": {"agree": 5, "disagree": 0}, "on_each_pair's_order": {"agree": 8, "disagree": 0, "too_close_to_tell": 2}, "mean_difference": 40.0, "mean_absolute_difference_as_percent_of_the_mean_size": 5.5, "mean_absolute_difference_in_changes_between_members_as_percent_of_their_mean_size": 6.0}, "PBEsol against r2SCAN": {"on_each_member's_sign": {"agree": 5, "disagree": 0}, "on_each_pair's_order": {"agree": 8, "disagree": 0, "too_close_to_tell": 2}, "mean_difference": -113.0, "mean_absolute_difference_as_percent_of_the_mean_size": 15.6, "mean_absolute_difference_in_changes_between_members_as_percent_of_their_mean_size": 9.7}, "LDA against r2SCAN": {"on_each_member's_sign": {"agree": 5, "disagree": 0}, "on_each_pair's_order": {"agree": 8, "disagree": 0, "too_close_to_tell": 2}, "mean_difference": -89.0, "mean_absolute_difference_as_percent_of_the_mean_size": 12.3, "mean_absolute_difference_in_changes_between_members_as_percent_of_their_mean_size": 6.0}}}]}